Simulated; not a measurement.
{"formula": "Y3Ni2In4", "space_group": "P-6", "property": "Bader charges", "method": {"name": "r²SCAN, with Bader's analysis of the density", "program": "our DFT code", "known_error": "In our tests on over 100 crystals, our DFT code's and VASP's mean charges of an element differed by 0.01 e in the median, and by about 0.3 e at most, in perchlorates, where our DFT code's match a calculation with all the electrons."}, "notes": ["Sites are numbered by element in the order of the structure's list, and are given only where an element's atoms differ by 0.05 e or more.", "A Bader charge is not an oxidation state: in a salt it's usually smaller, and in an alloy it also counts how the atoms share the space.", "Our own script averages the atoms' charges, and gives any maximum of the density on a bond between two like atoms of a non-metal or metalloid to those atoms.", "Electrons between the atoms, as in an electride, count as an atom's unless the density has a maximum there."], "values": {"mean_charges_e": {"Y": 1.57, "Ni": -1.18, "In": -0.58}, "charges_of_unlike_sites_e": {"Ni1": -0.85, "Ni2": -1.51, "In1": -1.13, "In2": -0.4}, "mean_basin_volumes_Å3": {"Y": 16.5, "Ni": 20.2, "In": 26.2}}, "structure": {"cell": {"a": 7.72, "c": 3.771}, "sites": [["Y", "3j", 0.0329, 0.4191, 0], ["Ni", "1a", 0, 0, 0], ["Ni", "1d", "1/3", "2/3", 0.5], ["In", "1f", "2/3", "1/3", 0.5], ["In", "3k", 0.0017, 0.7537, 0.5]], "relaxed_in": "r²SCAN", "starting_structure": "a guess, made by putting other elements into another crystal's structure, and relaxing or resizing it with learned potentials"}, "ground_state": {"method": "r²SCAN", "program": "our DFT code", "energy_above_hull_meV_per_atom": 0, "magnetic_order": "none"}, "run_times": {"this_property": ["Our DFT code, r²SCAN single point with Bader charges (9 atoms, 637 k-points): 49 s on 4 vCPUs (AMD EPYC)."]}}